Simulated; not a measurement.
{"material": "Fm-3m VN(100) on I-42m Cu₂HgSiTe₄(001)", "family": "metals on semiconductors and insulators", "design": {"substrate": "Cu2HgSiTe4", "film": "VN", "fit": 1}, "method": "One abrupt interface between two stoichiometric slabs in vacuum, at 0 K, with the film strained to the substrate. Indices are on the axes of each space group's standard setting. Each crystal was relaxed beforehand in r²SCAN+rVV10 in VASP. The learned potential PET-MAD ranked its faces and endings, and with D3 chose the arrangement, and but for magnetic metals and some other magnets set the film's thinning and inner displacements and each slab's far face, which DFT holds as they are. r²SCAN+rVV10 in our DFT code (PAW, 480 eV, dipole correction) relaxed up to 6 Å on each side of the interface, and the same atoms of each slab alone, for up to three pairs of endings. The values are those of the pair with the highest work of separation less the cost of its two cuts, which is the potential's less what the bare slabs gain in DFT. Band edges are those of the unstrained bulk crystals in HSE06, plus any spin–orbit shift from r²SCAN in VASP, lined up by the atoms' potentials in each slab's middle, and followed to the interface along any field there.", "check_against_measurements": {"summary": "The barriers were compared with published measurements on 249 pairs, whatever face was measured and with a pair's two barriers related by its measured gap, and were 0.45 eV off for electrons and 0.53 for holes (root mean square), with the largest misses on wide gaps. Their differences between two substrates under one metal beat predicting none, though for electrons only narrowly without the gaps of over 5 eV, but those between two metals on one substrate didn't: they were 0.44 eV off against 0.38, though 70% of those measured at 0.2 eV or more had the right sign. The works were compared with those of 62 pairs, mostly from liquid drops on ceramics or glass and then raised by 28% (the median by which the solid metals' calculated surface energies exceed their liquids' measured surface tensions), and were 0.76 J/m² too high on average, most of all on nitrides, SiC and diamond, and their differences were worse than predicting none (1.04 against 0.54 J/m²). The dipole is unchecked. Where two metals' barriers were calculated to differ by 0.65 eV or more, the measured difference was typically a third of that, so a ranking of metals is the calculation's, and may not hold in real contacts. The 25 electron barriers that were calculated at 0.6 eV or less, with 1.5 eV or more for holes, were 0.5 eV too low on average. About a fifth of the library was added after this comparison: most of its magnets, ordered alloys and semimetals, every crystal of over 24 atoms, and those with Pr, Nd or a noble gas. Eleven electron barriers with those metals, seven of them Cr's, were then 0.77 eV off, or 0.43 without Cr on BN, which was 2.2 eV too low. Three more were stopped unfinished.", "properties": {"electron barrier": {"bar": "missed, with an error in a change of substrate of 0.63 eV, against a bar of 0.40 and 1.31 for predicting no change", "least_change_taken_as_resolved": "0.65 eV"}, "hole barrier": {"bar": "missed, with an error in a change of substrate of 0.80 eV, against a bar of 0.40 and 1.71 for predicting no change", "least_change_taken_as_resolved": "0.8 eV"}}, "failed": {"a barrier's change between two metals on one substrate": "an error of 0.44 eV, against a bar of 0.40 and 0.38 for predicting no change", "work of separation": "an error in a change of 1.04 J/m², against a bar of 0.45 and 0.54 for predicting no change"}}, "warnings": ["Spin–orbit coupling may close or invert Cu₂HgSiTe₄'s gap, which these edges don't allow for, so they may be out by a few tenths of an eV.", "VN is taken to have no magnetic order, and so has no spin here, whether or not r²SCAN would give it a moment.", "Nothing tests how far the two crystals would react in time, or whether this interface could be grown. Other faces, endings or oxygen contents can give very different values."], "caution": "Some of these results are doubtful; see the notes after them.", "substrate": {"formula": "Cu2HgSiTe4", "space_group": "I-42m", "lattice_lengths_A": [6.121, 6.121, 11.793], "face": "(001)", "cells_in_the_ending": 1, "outer_planes_before_relaxing": "Cu, Te₂ at 1.4 Å, HgSi at 2.9 Å (the cut goes through a plane of Cu₂, and leaves it partly filled, with Cu)", "on_the_relaxed_bare_face": "each element's outermost atom lies at a depth of 0.0 Å for Cu, 0.0 Å for Te, 1.6 Å for Hg and 1.7 Å for Si", "hse06_gap_eV": 0.69, "r2scan_rvv10_gap_without_spin_orbit_coupling_eV": 0.3, "spin_orbit_coupling_included": true, "bare_ionisation_energy_eV": 4.8, "bare_electron_affinity_eV": 4.1}, "film": {"formula": "VN", "space_group": "Fm-3m", "lattice_lengths_A": [4.099, 4.099, 4.099], "face": "(100)", "cells_in_the_ending": 1, "outer_planes_before_relaxing": "VN, VN at 2.0 Å", "on_the_relaxed_bare_face": "each element's outermost atom lies at a depth of 0.0 Å for N and 0.3 Å for V", "note": "The lattice lengths are the unstrained crystal's, and the bare levels the strained film's.", "bare_work_function_eV": 3.77}, "fit": "9 cells of VN(100) on 2 of Cu₂HgSiTe₄(001), with [01-1] along [110], in 74.9 Å² and 172 atoms; the film is strained by −0.4% and −0.4% in the plane and +0.5% along its normal", "values": {"electron_barrier_eV": 0.19, "hole_barrier_eV": 0.51, "work_of_separation_J_per_m2": 0.67, "shortest_distance_across_A": 1.97, "interface_dipole_eV": -0.52}, "standard_errors": {"electron_barrier_eV": 0.2, "hole_barrier_eV": 0.2, "interface_dipole_eV": 0.2}, "definitions": {"electron_barrier_eV": "The substrate's conduction edge less the Fermi level.", "hole_barrier_eV": "The Fermi level less the substrate's valence edge.", "work_of_separation_J_per_m2": "The energy to part the interface into two relaxed slabs, with the film still strained.", "shortest_distance_across_A": "The shortest distance between an atom of the substrate and one of the film.", "interface_dipole_eV": "How far joining raises the film's levels against the substrate's, from where a common vacuum level puts them.", "standard_errors": "Rough allowances for tied endings, a field in a slab, charge in r²SCAN's bands or a semimetal's gap on the k-mesh. They aren't statistical, and leave out the method's own error."}, "search": ["the learned potential PET-MAD, with D3's dispersion, relaxed 32 placings, and has a work of separation of 0.89 J/m² for this one", "Cu₂HgSiTe₄ ends, before relaxing and in one cell of its face, in Cu, Te₂ at 1.4 Å, HgSi at 2.9 Å (the cut goes through a plane of Cu₂, and leaves it partly filled, with Cu)", "VN ends, before relaxing and in one cell of its face, in VN, VN at 2.0 Å"], "other_endings": [], "bonding": "shortest distance across 1.97 Å (N–Cu, the film's atom first); contacts within 1.17 times their covalent radii and 0.7 Å of both atoms' shortest: N–Cu 2.7 per nm² at 1.97–1.98 Å, V–Te 2.7 per nm² at 3.19 Å", "structure": {"cell_A": [[6.121, 6.121, 0.0], [-6.121, 6.121, 0.0], [0.0, 0.0, 48.0]], "symbols": "Cu Te Te Hg Si Te Te Cu Cu Te Te Hg Si Te Te Cu Cu Te Te Hg Si Te Te Cu Cu Te Te Hg Si Te Te Cu Cu Te Te Hg Si Te Te Cu Cu Te Te Hg Si Te Te Cu Cu Te Te Hg Si Te Te Cu Cu Te Te Hg Si Te Te Cu V N V N V N V N V N V N V N V N V N V N V N V N V N V N V N V N V N V N V N V N V N V N V N V N V N V N V N V N V N V N V N V N V N V N V N V N V N V N V N V N V N V N V N V N V N V N V N V N V N V N V N V N V N V N", "substrate_atoms": 64, "positions_from_the_learned_potential_A": [[-3.06, 6.17, 6.85], [1.2, 4.62, 6.88], [-1.15, 7.65, 6.88], [-3.07, 9.17, 8.38], [-0.0, 12.24, 8.54], [4.69, 4.71, 10.09], [-4.7, 7.53, 10.1], [-0.0, 9.18, 11.45], [3.06, 6.12, 11.45], [-1.66, 7.78, 12.8], [1.66, 4.46, 12.8], [0.0, 0.0, 14.4], [3.06, 3.06, 14.4], [1.66, 1.66, 15.99], [4.46, 4.46, 15.99], [-3.06, 6.12, 17.34], [0.0, 3.06, 17.34], [1.4, 4.72, 18.69], [-1.4, 7.52, 18.69], [3.06, 3.06, 20.29], [0.0, 0.0, 20.29], [4.72, 4.72, 21.89], [1.4, 1.4, 21.89], [-0.0, 9.18, 23.24], [3.06, 6.12, 23.24], [-1.64, 7.77, 24.59], [1.63, 4.48, 24.6], [-6.08, 6.14, 26.29], [3.08, 3.08, 26.14], [-4.12, 7.61, 27.77], [4.18, 4.69, 27.77], [-0.08, 2.57, 28.84], [3.06, 6.17, 6.85], [1.2, 10.75, 6.88], [-1.15, 1.53, 6.88], [3.05, 9.17, 8.38], [-0.0, 6.12, 8.54], [-1.43, 4.71, 10.09], [1.43, 7.53, 10.1], [-0.0, 3.06, 11.45], [-3.06, 6.12, 11.45], [4.46, 7.78, 12.8], [1.66, 10.58, 12.8], [0.0, 6.12, 14.4], [-3.06, 3.06, 14.4], [1.66, 7.78, 15.99], [-1.66, 4.46, 15.99], [3.06, 6.12, 17.34], [0.0, 9.18, 17.34], [1.4, 10.84, 18.69], [-1.4, 1.4, 18.69], [-3.06, 3.06, 20.29], [0.0, 6.12, 20.29], [-1.4, 4.72, 21.89], [1.4, 7.52, 21.89], [-0.0, 3.06, 23.24], [-3.06, 6.12, 23.24], [4.48, 7.75, 24.6], [-4.47, 4.48, 24.6], [-0.08, 6.06, 26.27], [3.03, 9.13, 26.15], [1.55, 7.84, 27.77], [-1.65, 4.29, 27.82], [0.12, 9.69, 28.8], [-1.95, 4.09, 40.9], [-1.95, 6.13, 41.15], [-3.99, 4.09, 39.09], [-1.94, 4.09, 38.98], [-1.95, 4.09, 36.94], [-3.99, 4.09, 36.94], [-3.84, 4.25, 35.01], [-1.86, 4.06, 34.91], [-2.01, 4.0, 32.83], [-3.97, 4.15, 32.93], [-3.97, 4.19, 30.97], [-1.91, 4.12, 30.9], [0.09, 6.13, 40.9], [0.09, 8.17, 41.15], [-1.95, 6.13, 39.09], [0.1, 6.13, 38.98], [0.09, 6.13, 36.94], [-1.95, 6.13, 36.94], [-2.05, 6.07, 35.01], [0.03, 6.22, 34.87], [0.01, 6.22, 32.76], [-2.0, 6.11, 32.88], [-1.92, 6.2, 30.95], [0.1, 6.18, 30.67], [2.13, 8.17, 40.9], [-3.99, 4.09, 41.15], [0.09, 8.17, 39.09], [2.14, 8.17, 38.98], [2.13, 8.17, 36.94], [0.09, 8.17, 36.94], [0.01, 8.34, 35.01], [2.15, 8.21, 34.94], [2.22, 8.24, 32.84], [0.13, 8.25, 32.89], [0.01, 8.09, 30.95], [2.12, 8.23, 30.87], [0.09, 2.05, 40.9], [0.09, 4.09, 41.15], [-1.95, 2.05, 39.09], [0.1, 2.05, 38.98], [0.09, 2.05, 36.94], [-1.95, 2.05, 36.94], [-1.81, 1.94, 35.01], [0.15, 2.14, 34.86], [0.19, 2.03, 32.7], [-1.88, 2.02, 32.92], [-2.02, 2.05, 30.98], [0.1, 2.1, 30.74], [2.13, 4.09, 40.9], [2.13, 6.13, 41.15], [0.09, 4.09, 39.09], [2.14, 4.09, 38.98], [2.13, 4.09, 36.94], [0.09, 4.09, 36.94], [0.22, 4.21, 35.0], [2.21, 4.13, 34.84], [2.21, 4.2, 32.69], [0.12, 4.12, 32.87], [0.2, 4.28, 30.96], [2.13, 4.14, 30.66], [4.17, 6.13, 40.9], [-1.95, 2.05, 41.15], [2.14, 6.13, 39.09], [4.18, 6.13, 38.98], [4.17, 6.13, 36.94], [2.13, 6.13, 36.94], [2.0, 6.08, 35.01], [4.11, 6.09, 34.87], [4.08, 6.09, 32.73], [2.08, 6.2, 32.9], [2.17, 6.17, 30.94], [4.18, 6.2, 30.7], [-3.99, 6.13, 40.9], [-3.99, 8.17, 41.15], [-6.03, 6.13, 39.09], [-3.99, 6.13, 38.98], [-3.99, 6.13, 36.94], [-6.03, 6.13, 36.94], [-0.01, 0.14, 35.01], [-4.04, 6.23, 34.86], [-4.07, 6.22, 32.73], [0.03, 0.05, 32.88], [-5.94, 6.14, 30.93], [-3.94, 6.14, 30.67], [-1.95, 8.17, 40.9], [-1.95, 10.22, 41.15], [-3.99, 8.17, 39.09], [-1.94, 8.17, 38.98], [-1.95, 8.17, 36.94], [-3.99, 8.17, 36.94], [2.17, 2.18, 35.0], [-1.95, 8.15, 34.85], [-1.9, 8.14, 32.7], [-3.95, 8.25, 32.82], [-3.91, 8.1, 30.81], [-1.93, 8.22, 30.66], [0.09, 10.21, 40.9], [-6.03, 6.13, 41.15], [-1.95, 10.21, 39.09], [0.1, 10.21, 38.98], [0.09, 10.21, 36.94], [-1.95, 10.21, 36.94], [-1.83, 10.15, 35.0], [0.16, 10.31, 34.87], [0.16, 10.3, 32.72], [-1.89, 10.2, 32.82], [4.07, 4.24, 30.81], [0.11, 10.24, 30.7]], "relaxed_positions_A": [[-3.06, 6.17, 6.85], [1.2, 4.62, 6.88], [-1.15, 7.65, 6.88], [-3.07, 9.17, 8.38], [-0.0, 12.24, 8.54], [4.69, 4.71, 10.09], [-4.7, 7.53, 10.1], [0.0, 9.18, 11.45], [3.06, 6.12, 11.45], [-1.66, 7.78, 12.8], [1.66, 4.46, 12.8], [0.0, 0.0, 14.4], [3.06, 3.06, 14.4], [1.66, 1.66, 15.99], [4.46, 4.46, 15.99], [-3.06, 6.12, 17.34], [0.0, 3.06, 17.34], [1.4, 4.72, 18.69], [-1.4, 7.52, 18.69], [3.06, 3.06, 20.29], [0.0, 0.0, 20.29], [4.72, 4.72, 21.89], [1.4, 1.4, 21.89], [0.0, 9.18, 23.24], [3.06, 6.12, 23.24], [-1.63, 7.77, 24.57], [1.63, 4.48, 24.58], [-6.11, 6.13, 26.24], [3.07, 3.08, 26.14], [-4.14, 7.58, 27.75], [4.18, 4.69, 27.77], [-0.03, 2.6, 28.83], [3.06, 6.17, 6.85], [1.2, 10.75, 6.88], [-1.15, 1.53, 6.88], [3.05, 9.17, 8.38], [-0.0, 6.12, 8.54], [-1.43, 4.71, 10.09], [1.43, 7.53, 10.1], [0.0, 3.06, 11.45], [-3.06, 6.12, 11.45], [4.46, 7.78, 12.8], [1.66, 10.58, 12.8], [0.0, 6.12, 14.4], [-3.06, 3.06, 14.4], [1.66, 7.78, 15.99], [-1.66, 4.46, 15.99], [3.06, 6.12, 17.34], [0.0, 9.18, 17.34], [1.4, 10.84, 18.69], [-1.4, 1.4, 18.69], [-3.06, 3.06, 20.29], [0.0, 6.12, 20.29], [-1.4, 4.72, 21.89], [1.4, 7.52, 21.89], [0.0, 3.06, 23.24], [-3.06, 6.12, 23.24], [4.47, 7.76, 24.59], [-4.47, 4.49, 24.59], [-0.03, 6.1, 26.26], [3.04, 9.17, 26.17], [1.57, 7.87, 27.81], [-1.61, 4.33, 27.82], [0.05, 9.65, 28.84], [-1.94, 4.11, 40.95], [-1.93, 6.15, 41.2], [-3.97, 4.11, 39.15], [-1.93, 4.11, 39.03], [-1.94, 4.11, 36.99], [-3.98, 4.11, 36.99], [-3.84, 4.24, 35.01], [-1.84, 4.02, 35.0], [-1.99, 4.13, 32.97], [-4.0, 4.11, 32.95], [-3.94, 4.2, 31.02], [-1.93, 4.08, 30.94], [0.1, 6.15, 40.95], [0.11, 8.19, 41.2], [-1.93, 6.15, 39.15], [0.11, 6.15, 39.03], [0.1, 6.15, 36.99], [-1.94, 6.15, 36.99], [-2.1, 6.0, 35.02], [0.02, 6.21, 34.96], [0.12, 6.16, 32.9], [-1.94, 6.16, 32.93], [-2.02, 6.15, 31.0], [0.09, 6.15, 30.76], [2.14, 8.19, 40.95], [-3.97, 4.11, 41.2], [0.11, 8.19, 39.15], [2.15, 8.19, 39.03], [2.14, 8.19, 36.99], [0.1, 8.19, 36.99], [-0.03, 8.32, 35.01], [2.14, 8.19, 35.01], [2.15, 8.19, 32.96], [0.09, 8.19, 32.93], [0.12, 8.05, 31.01], [2.13, 8.21, 30.91], [0.1, 2.07, 40.95], [0.11, 4.11, 41.2], [-1.93, 2.07, 39.15], [0.11, 2.07, 39.03], [0.1, 2.07, 36.99], [-1.94, 2.07, 36.99], [-1.8, 1.92, 35.0], [0.16, 2.17, 34.92], [0.1, 2.07, 32.81], [-1.93, 2.06, 32.96], [-2.01, 1.96, 31.04], [0.07, 2.08, 30.72], [2.14, 4.11, 40.95], [2.15, 6.15, 41.2], [0.11, 4.11, 39.15], [2.15, 4.11, 39.03], [2.14, 4.11, 36.99], [0.1, 4.11, 36.99], [0.27, 4.23, 35.05], [2.25, 4.07, 34.91], [2.16, 4.11, 32.78], [0.11, 4.11, 32.92], [0.14, 4.24, 31.01], [2.11, 4.07, 30.71], [4.18, 6.15, 40.95], [-1.93, 2.07, 41.2], [2.15, 6.15, 39.15], [4.19, 6.15, 39.03], [4.19, 6.15, 36.99], [2.14, 6.15, 36.99], [2.01, 6.01, 35.02], [4.12, 6.06, 34.95], [4.19, 6.14, 32.86], [2.15, 6.15, 32.95], [2.16, 6.12, 31.02], [4.18, 6.14, 30.74], [-3.98, 6.15, 40.95], [-3.97, 8.19, 41.2], [-6.01, 6.15, 39.15], [-3.97, 6.15, 39.03], [-3.98, 6.15, 36.99], [-6.02, 6.15, 36.99], [-0.03, 0.18, 35.03], [-4.07, 6.2, 34.91], [-3.98, 6.15, 32.8], [0.1, 0.03, 32.91], [-6.02, 6.15, 30.99], [-4.01, 6.13, 30.69], [-1.94, 8.19, 40.95], [-1.93, 10.24, 41.2], [-3.97, 8.19, 39.15], [-1.93, 8.19, 39.03], [-1.94, 8.19, 36.99], [-3.98, 8.19, 36.99], [2.17, 2.09, 35.04], [-1.98, 8.09, 34.92], [-1.97, 8.2, 32.78], [-3.99, 8.19, 32.86], [-3.91, 8.09, 30.89], [-1.91, 8.2, 30.71], [0.1, 10.23, 40.95], [-6.01, 6.15, 41.2], [-1.93, 10.23, 39.15], [0.11, 10.23, 39.03], [0.1, 10.23, 36.99], [-1.94, 10.23, 36.99], [-1.8, 10.08, 35.04], [0.18, 10.31, 34.95], [0.09, 10.21, 32.86], [-1.94, 10.22, 32.89], [4.09, 4.15, 30.92], [0.12, 10.22, 30.73]], "largest_force_eV_per_A": 0.091}, "notes_on_the_results": {"known_limit": "Against measurements of liquid metals on crystals with a gap, this method's works of separation did worse than predicting no change. They are those of ideal, clean faces, and can be many times the measured ones, above all on diamond, SiC and nitrides. Our DFT code often warns that a k-mesh, which is shifted off Γ, lacks the crystal's symmetry. For 107 bulk crystals with that warning, the HSE06 gaps were within 0.1 eV of VASP's. Its effect on the slabs is untested. ", "warnings": ["Cu₂HgSiTe₄'s bare levels, and so the dipole, are those of its partly filled plane, and may be far from a real surface's. So may the line-up, where the crystals hardly bond.", "The Fermi level has reached r²SCAN's own conduction band, whose carriers hold it back, so the barriers are less sure. The edges are read just behind the relaxed atoms.", "Alone, the slab of Cu₂HgSiTe₄ has rearranged, moving an atom of Cu by 1.3 Å. Its bare levels are that slab's, and the work is measured against it."]}, "run_times": ["structure search with the learned potential PET-MAD and D3 (172 atoms): 509 s on 16 vCPUs (AMD EPYC).", "r²SCAN+rVV10 potentials and edges of a bulk crystal in our DFT code (8 atoms): 10 s on 16 vCPUs (AMD EPYC).", "HSE06 band edges of a bulk crystal in our DFT code (8 atoms): 24 s on 16 vCPUs (AMD EPYC).", "r²SCAN+rVV10 relaxation of a slab in our DFT code, 3 runs (64 to 172 atoms): 52 to 1,575 s each on 16 vCPUs (AMD EPYC).", "r²SCAN+rVV10 single point of a slab in our DFT code, 3 runs (64 to 172 atoms): 110 to 514 s each on 16 vCPUs (AMD EPYC, Intel Xeon)."]}